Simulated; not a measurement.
{"material": "amorphous Ta₄₀Si₃₅Al₁₉Sr₆ oxide", "family": "silicate, aluminate and oxynitride glasses", "design": {"Al": 19, "Mg": 0, "Sr": 6, "La": 0, "Y": 0, "Sc": 0, "Ta": 40, "Ti": 0, "nitrogen": 0}, "nominal_atomic_percent": {"Ta": 13.14, "Si": 11.49, "Al": 6.24, "Sr": 1.97, "O": 67.16}, "method": "One small cell of this glass, which a learned potential quenched from the melt. r²SCAN in the DFT code relaxed the atoms without spin, in a cell whose volume the potential had set, and HSE06 was run on the result. A gap lies between a cell's highest filled and lowest empty levels at Γ, so tail and defect states count. The formation energy is from the elements' crystals and O₂ and N₂ molecules, with no correction. The quench is many orders of magnitude faster than any real melt's, and the glass has no hydrogen or pores, so a deposited film may be denser or lighter. This composition may crystallise or unmix when it is really melted.", "check_against_measurements": "None of these values has been checked against measurements.", "atoms_in_the_cell": {"Al": 4, "O": 53, "Si": 10, "Sr": 2, "Ta": 10}, "shows_crystalline_order": false, "formation_energy_ev_per_atom": -2.986, "r2scan_gap_ev": 3.934, "hse06_gap_ev": 5.043, "relaxation": {"converged": true, "steps": 7, "energy_change_ev": -0.331, "largest_force_left_ev_per_angstrom": 0.056}, "structure_from_the_learned_potential": {"cubic_cell_side_angstrom": 10.672, "positions_angstrom": {"Al": [[8.78, 9.895, 5.828], [1.042, 4.512, 1.242], [2.501, 8.611, 4.774], [7.434, 6.057, 9.09]], "O": [[0.307, 4.238, 8.19], [1.588, 9.472, 8.308], [6.421, 1.19, 9.11], [0.774, 1.327, 8.622], [6.537, 6.922, 2.184], [6.006, 3.562, 3.072], [10.208, 3.789, 0.748], [10.585, 6.083, 5.077], [5.205, 7.183, 6.456], [1.001, 1.531, 3.578], [0.105, 9.982, 10.378], [6.704, 9.108, 3.931], [5.335, 5.01, 0.943], [2.07, 3.374, 2.013], [8.651, 8.702, 9.342], [9.765, 2.139, 6.913], [4.028, 9.209, 4.244], [2.695, 5.831, 7.766], [4.294, 4.669, 5.43], [8.822, 5.512, 9.993], [4.447, 2.702, 8.814], [3.393, 0.186, 8.735], [1.149, 0.646, 6.02], [5.327, 2.33, 0.861], [3.948, 8.377, 8.943], [2.395, 6.723, 4.558], [1.433, 4.112, 4.442], [2.81, 1.392, 0.196], [7.599, 3.625, 0.856], [0.912, 5.857, 2.491], [5.511, 1.115, 4.563], [8.82, 4.536, 6.8], [6.427, 7.008, 10.139], [10.494, 7.02, 7.635], [7.126, 10.156, 6.292], [7.814, 6.05, 4.655], [1.741, 5.104, 10.415], [5.07, 10.026, 10.64], [3.387, 2.459, 4.145], [6.49, 4.618, 8.717], [6.052, 2.884, 6.342], [8.757, 3.105, 9.143], [8.878, 8.214, 5.387], [1.228, 9.535, 4.028], [4.324, 7.505, 0.816], [9.845, 10.173, 7.313], [0.611, 7.365, 9.954], [2.701, 8.298, 6.504], [9.145, 7.987, 2.484], [4.517, 9.94, 6.842], [2.544, 9.344, 0.347], [9.642, 0.146, 4.639], [7.77, 6.875, 7.583]], "Si": [[0.085, 0.897, 7.224], [3.225, 9.358, 7.766], [3.983, 8.781, 10.555], [8.879, 4.01, 10.582], [1.11, 5.672, 4.101], [6.081, 3.657, 1.431], [0.56, 0.292, 4.51], [5.691, 6.6, 0.842], [9.598, 3.512, 7.76], [1.949, 2.852, 3.502]], "Sr": [[0.643, 8.273, 1.617], [6.458, 9.078, 8.438]], "Ta": [[7.732, 7.589, 3.503], [3.692, 6.309, 6.192], [6.193, 2.887, 8.2], [1.708, 0.216, 9.875], [5.499, 10.041, 5.145], [4.624, 1.238, 10.143], [8.973, 6.4, 6.184], [5.095, 3.042, 4.636], [1.131, 5.821, 8.835], [10.35, 8.666, 8.841]]}}, "structure_relaxed_by_dft": {"cubic_cell_side_angstrom": 10.672, "positions_angstrom": {"Al": [[8.766, 9.868, 5.824], [1.027, 4.494, 1.235], [2.53, 8.616, 4.764], [7.46, 6.101, 9.087]], "O": [[0.318, 4.199, 8.206], [1.663, 9.461, 8.29], [6.329, 1.258, 9.093], [0.797, 1.309, 8.602], [6.552, 6.954, 2.194], [5.99, 3.613, 3.073], [10.194, 3.779, 0.759], [10.579, 6.089, 5.039], [5.149, 7.097, 6.378], [0.987, 1.539, 3.605], [0.096, 9.925, 10.287], [6.742, 9.164, 3.945], [5.329, 5.053, 0.949], [2.042, 3.353, 2.019], [8.681, 8.511, 9.346], [9.753, 2.117, 6.924], [4.052, 9.259, 4.28], [2.729, 5.828, 7.793], [4.256, 4.671, 5.333], [8.841, 5.515, 9.984], [4.353, 2.808, 8.885], [3.445, 0.191, 8.76], [1.149, 0.622, 6.035], [5.316, 2.375, 0.856], [4.014, 8.396, 8.955], [2.4, 6.752, 4.507], [1.47, 4.135, 4.44], [2.781, 1.37, 0.18], [7.582, 3.659, 0.854], [0.905, 5.844, 2.467], [5.55, 1.146, 4.541], [8.824, 4.527, 6.864], [6.434, 7.041, 10.148], [10.487, 6.984, 7.617], [7.135, 10.162, 6.34], [7.826, 6.004, 4.645], [1.739, 5.078, 10.411], [5.043, 10.076, 0.023], [3.393, 2.439, 4.11], [6.509, 4.625, 8.775], [5.958, 2.919, 6.36], [8.773, 3.072, 9.177], [8.83, 8.184, 5.382], [1.248, 9.535, 4.025], [4.343, 7.55, 0.846], [9.845, 10.143, 7.338], [0.669, 7.347, 9.908], [2.752, 8.266, 6.494], [9.168, 7.962, 2.562], [4.565, 9.94, 6.839], [2.527, 9.337, 0.305], [9.652, 0.119, 4.657], [7.725, 6.869, 7.534]], "Si": [[0.08, 0.878, 7.228], [3.292, 9.346, 7.759], [3.987, 8.805, 10.568], [8.873, 4.015, 10.584], [1.103, 5.681, 4.075], [6.075, 3.697, 1.423], [0.567, 0.275, 4.523], [5.704, 6.64, 0.854], [9.594, 3.475, 7.8], [1.932, 2.856, 3.513]], "Sr": [[0.61, 8.257, 1.57], [6.528, 9.226, 8.531]], "Ta": [[7.742, 7.598, 3.545], [3.628, 6.285, 6.159], [6.064, 2.948, 8.22], [1.724, 0.16, 9.818], [5.542, 10.066, 5.141], [4.582, 1.263, 10.173], [8.943, 6.35, 6.162], [5.075, 3.048, 4.613], [1.145, 5.779, 8.829], [10.356, 8.613, 8.801]]}}, "run_times": ["a learned potential's quench at 7 K/ps in LAMMPS, 4 melts to a run, 4 runs (402 atoms): 2,476 to 3,783 s each on 4 vCPUs (AMD EPYC).", "a learned potential's quench of 6 small cells in LAMMPS (82 atoms): 303 s on 4 vCPUs (AMD EPYC).", "r²SCAN relaxation, 6 runs (79 to 82 atoms): 48 to 111 s each on 16 vCPUs (Intel Xeon).", "r²SCAN single point, 6 runs (79 to 82 atoms): 7 to 14 s each on 16 vCPUs (Intel Xeon).", "HSE06 single point, 6 runs (79 to 82 atoms): 22 to 62 s each on 16 vCPUs (Intel Xeon)."]}